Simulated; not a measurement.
{"title": "A molecule breaks one of a surface atom's bonds (the etchant: F₂; the proton's relay: none; the surface: amorphous Si₃N₄ with 4.3 F and 4.3 NH per nm²; the site: 2; the bond: to *N (a back bond); the atom's end groups: F₃; the atom's bonds to the solid: 1; the earlier steps: 2 × HF)", "sort": "a molecule breaks one of a surface atom's bonds", "series": [{"series": "A molecule breaks one of a surface atom's bonds (the proton's relay: none; the surface: amorphous Si₃N₄ with 4.3 F and 4.3 NH per nm²; the site: 2; the bond: to *N (a back bond); the atom's end groups: F₃; the atom's bonds to the solid: 1; the earlier steps: 2 × HF)", "what_changes": "the etchant", "here": "F₂"}, {"series": "A molecule breaks one of a surface atom's bonds (the etchant: F₂; the proton's relay: none; the atom's end groups: F₃; the atom's bonds to the solid: 1; the earlier steps: 2 × HF; the kind of bond: one to the solid)", "what_changes": "the surface and its site", "here": "amorphous Si₃N₄ with 4.3 F and 4.3 NH per nm²; site 2; (*N)SiF₃; bond to *N (a back bond)"}, {"series": "A molecule breaks one of a surface atom's bonds (the etchant: F₂; the proton's relay: none; the surface: amorphous Si₃N₄ with 4.3 F and 4.3 NH per nm²; the site: 2; the atom's end groups at first: F; the kind of bond: one to the solid; the earlier steps' gas: HF)", "what_changes": "the number of earlier steps on that atom", "here": "2, (*N)SiF₃, bond to *N (a back bond)"}], "method": "The structures were to be converged with r²SCAN+rVV10 on a slab, in VASP 6.6.1, after any search for them with a learned potential.", "no_result": "The potential found no product of an earlier step that holds together. ", "run_times": ["search for the lowest product with the learned potential PET-MAD and D3(BJ), 2 runs (97 atoms): 354 to 442 s each on 16 vCPUs (AMD EPYC, Intel Xeon)."]}